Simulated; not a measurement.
{"material": "P4/nmm Bi₂OS₂(001) on P-4m2 InGaAs₂(100) [zincblende (110)]", "family": "junctions of semiconductors and insulators", "design": {"substrate": "InGaAs2", "film": "Bi2OS2", "fit": 1}, "method": "One abrupt interface between two stoichiometric slabs in vacuum, at 0 K, with the film strained to the substrate. Indices are on the axes of each space group's standard setting. Each crystal was relaxed beforehand in r²SCAN+rVV10 in VASP. The learned potential PET-MAD ranked its faces and endings, and with D3 chose the arrangement, and but for magnetic metals and some other magnets set the film's thinning and inner displacements and each slab's far face, which DFT holds as they are. r²SCAN+rVV10 in our DFT code (PAW, 480 eV, dipole correction) relaxed up to 6 Å on each side of the interface, and the same atoms of each slab alone, for up to three pairs of endings. The values are those of the pair with the highest work of separation less the cost of its two cuts, which is the potential's less what the bare slabs gain in DFT. Band edges are those of the unstrained bulk crystals in HSE06, plus any spin–orbit shift, lined up by the atoms' potentials in each slab's middle, and followed to the interface along any field there. The spin–orbit shifts of Bi₂OS₂ are HSE06's own, on that build. They're how far the whole zone's edges move, against the mean potential, when the coupling is turned on. The spin–orbit shifts of InGaAs₂ are from r²SCAN in VASP.", "check_against_measurements": {"summary": "The valence offsets were compared with published measurements on 103 pairs, whatever face was measured, and the conduction offsets on 40, many of them derived from measured gaps. They were 0.91 and 0.93 eV off (root mean square). Half of the valence offsets were within 0.38 eV, but 19 missed by over 1 eV, and the worst by 3.9 eV. Sorted afterwards, those with a face that is said to be made neutral by a partly filled plane, or with a warning of a field, did no better than predicting no change, and those with a gap of over 6 eV were about 1.2 eV off. The work and the dipole are unchecked. About a fifth of the library was added after this comparison: most of its magnets, ordered alloys and semimetals, every crystal of over 24 atoms, and those with Pr, Nd or a noble gas.", "properties": {"valence offset": {"bar": "missed, with a mean error in a change of 0.92 eV, against a bar of 0.35 and 1.76 for predicting no change", "least_change_taken_as_resolved": "0.95 eV"}, "conduction offset": {"bar": "missed, with a mean error in a change of 0.70 eV, against a bar of 0.35 and 1.42 for predicting no change", "least_change_taken_as_resolved": "0.95 eV"}}}, "warnings": ["Under this face, InGaAs₂'s ordered cell has planes with unlike shares of In and Ga, where a random alloy's are alike. So its bare levels and the values belong to this ordering and ending, and needn't be the alloy's.", "InGaAs₂ is a small ordered cell, which stands for a crystal whose mixed atoms are usually disordered. Its gap and band edges may differ from a random one's by a few tenths of an eV.", "Nothing tests how far the two crystals would react in time, or whether this interface could be grown. Other faces, endings or oxygen contents can give very different values."], "caution": "Some of these results are doubtful; see the notes after them.", "substrate": {"formula": "InGaAs2", "space_group": "P-4m2", "lattice_lengths_A": [4.129, 4.129, 5.929], "face": "(100)", "cells_in_the_ending": 1, "outer_planes_before_relaxing": "InAs, GaAs at 2.1 Å", "on_the_relaxed_bare_face": "each element's outermost atom lies at a depth of 0.0 Å for As, 0.7 Å for In and 2.2 Å for Ga", "hse06_gap_eV": 0.56, "r2scan_rvv10_gap_without_spin_orbit_coupling_eV": 0.33, "spin_orbit_coupling_included": true, "bare_ionisation_energy_eV": 4.96, "bare_electron_affinity_eV": 4.4}, "film": {"formula": "Bi2OS2", "space_group": "P4/nmm", "lattice_lengths_A": [3.951, 3.951, 13.92], "face": "(001)", "cells_in_the_ending": 1, "outer_planes_before_relaxing": "S, Bi at 0.4 Å, S at 2.9 Å", "on_the_relaxed_bare_face": "each element's outermost atom lies at a depth of 0.0 Å for S, 0.3 Å for Bi and 5.3 Å for O", "note": "The lattice lengths are the unstrained crystal's, and the bare levels the strained film's.", "hse06_gap_eV": 0.66, "r2scan_rvv10_gap_without_spin_orbit_coupling_eV": 1.16, "spin_orbit_coupling_included": true, "bare_ionisation_energy_eV": 5.42, "bare_electron_affinity_eV": 4.75}, "fit": "3 cells of Bi₂OS₂(001) on 2 of InGaAs₂(100), with [100] along [010], in 49.0 Å² and 108 atoms; the film is strained by +4.5% and +0.1% in the plane and −1.5% along its normal", "values": {"valence_offset_eV": null, "conduction_offset_eV": null, "work_of_separation_J_per_m2": 0.5, "shortest_distance_across_A": 2.74, "interface_dipole_eV": null, "alignment": null}, "standard_errors": {}, "definitions": {"valence_offset_eV": "The film's valence edge less the substrate's.", "conduction_offset_eV": "The film's conduction edge less the substrate's.", "work_of_separation_J_per_m2": "The energy to part the interface into two relaxed slabs, with the film still strained.", "shortest_distance_across_A": "The shortest distance between an atom of the substrate and one of the film.", "interface_dipole_eV": "How far joining raises the film's levels against the substrate's, from where a common vacuum level puts them."}, "search": ["the learned potential PET-MAD, with D3's dispersion, relaxed 32 placings of 2 pairs of endings, and has a work of separation of 0.47 J/m² for this one", "InGaAs₂ ends, before relaxing and in one cell of its face, in InAs, GaAs at 2.1 Å", "Bi₂OS₂ ends, before relaxing and in one cell of its face, in S, Bi at 0.4 Å, S at 2.9 Å", "InGaAs₂'s indices are on its ordered cell's axes, and its (100) is the (110) face of its parent zincblende"], "other_endings": null, "bonding": "shortest distance across 2.74 Å (S–In, the film's atom first); contacts within 1.17 times their covalent radii and 0.7 Å of both atoms' shortest: S–In 4.1 per nm² at 2.74–2.88 Å, Bi–As 2.0 per nm² at 3.06 Å", "structure": {"cell_A": [[4.129, 0.0, 0.0], [0.0, 11.858, 0.0], [0.0, 0.0, 64.0]], "symbols": "Ga As In As Ga As In As Ga As In As Ga As In As Ga As In As Ga As In As Ga As In As Ga As In As Ga As In As Ga As In As Ga As In As Ga As In As S Bi S Bi O O Bi S Bi S S Bi S Bi O O Bi S Bi S S Bi S Bi O O Bi S Bi S S Bi S Bi O O Bi S Bi S S Bi S Bi O O Bi S Bi S S Bi S Bi O O Bi S Bi S", "substrate_atoms": 48, "positions_from_the_learned_potential_A": [[2.06, 2.57, 7.73], [4.12, 1.47, 6.96], [0.0, 0.03, 9.2], [2.06, 4.35, 9.39], [2.07, 2.94, 11.43], [0.0, 1.56, 11.37], [0.0, 0.0, 13.47], [2.06, 4.33, 13.47], [2.06, 2.96, 15.53], [0.0, 1.6, 15.53], [0.0, 0.0, 17.6], [2.06, 4.33, 17.6], [2.06, 2.96, 19.66], [0.0, 1.6, 19.66], [0.0, 0.0, 21.72], [2.06, 4.33, 21.72], [2.06, 2.96, 23.79], [0.0, 1.6, 23.79], [4.13, 11.82, 25.84], [2.06, 4.4, 25.78], [2.06, 2.96, 27.75], [4.13, 1.62, 27.84], [4.12, 11.81, 29.83], [2.06, 4.1, 29.86], [2.06, 8.5, 7.73], [4.12, 7.4, 6.96], [0.0, 5.96, 9.2], [2.06, 10.27, 9.39], [2.07, 8.87, 11.43], [0.0, 7.49, 11.37], [0.0, 5.93, 13.47], [2.06, 10.26, 13.47], [2.06, 8.89, 15.53], [0.0, 7.53, 15.53], [0.0, 5.93, 17.6], [2.06, 10.26, 17.6], [2.06, 8.89, 19.66], [0.0, 7.53, 19.66], [0.0, 5.93, 21.72], [2.06, 10.26, 21.72], [2.06, 8.89, 23.79], [0.0, 7.53, 23.79], [4.12, 6.01, 25.93], [2.06, 10.22, 25.86], [2.06, 8.97, 28.01], [4.13, 7.57, 28.08], [4.12, 5.61, 29.84], [2.06, 10.25, 30.11], [1.89, 3.44, 57.04], [0.08, 5.41, 56.77], [4.11, 5.41, 54.29], [2.04, 3.43, 52.99], [2.05, 5.41, 51.75], [4.11, 3.43, 51.78], [4.1, 5.41, 50.54], [2.05, 3.43, 49.22], [2.06, 3.43, 46.72], [4.09, 5.41, 46.42], [2.02, 3.44, 43.39], [4.12, 5.41, 43.09], [4.11, 5.41, 40.59], [2.04, 3.43, 39.27], [2.05, 5.41, 38.03], [4.11, 3.43, 38.06], [4.1, 5.41, 36.82], [2.05, 3.41, 35.38], [2.05, 3.32, 32.83], [4.12, 5.62, 32.55], [1.89, 11.34, 57.04], [0.08, 1.46, 56.77], [4.11, 1.46, 54.29], [2.04, 11.34, 52.99], [2.05, 1.46, 51.75], [4.11, 11.34, 51.78], [4.1, 1.46, 50.54], [2.05, 11.34, 49.22], [2.06, 11.34, 46.72], [4.09, 1.46, 46.42], [2.02, 11.34, 43.39], [4.12, 1.45, 43.09], [4.11, 1.46, 40.59], [2.04, 11.34, 39.27], [2.05, 1.46, 38.03], [4.11, 11.34, 38.06], [4.1, 1.46, 36.82], [2.05, 11.43, 35.6], [2.05, 11.22, 33.12], [4.12, 1.42, 32.33], [1.89, 7.39, 57.04], [0.08, 9.37, 56.77], [4.11, 9.36, 54.29], [2.04, 7.39, 52.99], [2.05, 9.36, 51.75], [4.11, 7.39, 51.78], [4.1, 9.36, 50.54], [2.05, 7.39, 49.22], [2.06, 7.38, 46.72], [4.09, 9.36, 46.42], [2.02, 7.39, 43.39], [4.12, 9.36, 43.09], [4.11, 9.36, 40.59], [2.04, 7.39, 39.27], [2.05, 9.36, 38.03], [4.11, 7.39, 38.06], [4.1, 9.36, 36.82], [2.05, 7.29, 35.5], [2.05, 7.48, 33.03], [4.12, 9.44, 33.35]], "relaxed_positions_A": [[2.06, 2.57, 7.73], [4.12, 1.47, 6.96], [0.0, 0.03, 9.2], [2.06, 4.35, 9.39], [2.07, 2.94, 11.43], [0.0, 1.56, 11.37], [0.0, 0.0, 13.47], [2.06, 4.33, 13.47], [2.06, 2.96, 15.53], [0.0, 1.6, 15.53], [0.0, 0.0, 17.6], [2.06, 4.33, 17.6], [2.06, 2.96, 19.66], [0.0, 1.6, 19.66], [0.0, 0.0, 21.72], [2.06, 4.33, 21.72], [2.06, 2.96, 23.79], [0.0, 1.6, 23.79], [4.13, 11.81, 25.83], [2.06, 4.4, 25.79], [2.06, 2.96, 27.75], [4.13, 1.61, 27.84], [4.12, 11.83, 29.84], [2.06, 4.08, 29.87], [2.06, 8.5, 7.73], [4.12, 7.4, 6.96], [0.0, 5.96, 9.2], [2.06, 10.27, 9.39], [2.07, 8.87, 11.43], [0.0, 7.49, 11.37], [0.0, 5.93, 13.47], [2.06, 10.26, 13.47], [2.06, 8.89, 15.53], [0.0, 7.53, 15.53], [0.0, 5.93, 17.6], [2.06, 10.26, 17.6], [2.06, 8.89, 19.66], [0.0, 7.53, 19.66], [0.0, 5.93, 21.72], [2.06, 10.26, 21.72], [2.06, 8.89, 23.79], [0.0, 7.53, 23.79], [4.13, 6.01, 25.93], [2.06, 10.22, 25.86], [2.06, 8.98, 28.01], [4.13, 7.58, 28.09], [4.13, 5.6, 29.83], [2.06, 10.25, 30.13], [1.89, 3.45, 57.04], [0.08, 5.43, 56.77], [4.11, 5.42, 54.29], [2.04, 3.45, 52.99], [2.05, 5.42, 51.75], [4.11, 3.45, 51.78], [4.1, 5.42, 50.54], [2.05, 3.45, 49.22], [2.06, 3.45, 46.72], [4.09, 5.43, 46.42], [2.02, 3.45, 43.4], [4.12, 5.42, 43.09], [4.11, 5.42, 40.6], [2.04, 3.45, 39.27], [2.05, 5.42, 38.03], [4.11, 3.45, 38.06], [4.1, 5.42, 36.82], [2.05, 3.42, 35.4], [2.05, 3.33, 32.83], [4.12, 5.6, 32.56], [1.89, 11.36, 57.04], [0.08, 1.48, 56.77], [4.11, 1.47, 54.29], [2.04, 11.35, 52.99], [2.05, 1.47, 51.75], [4.11, 11.35, 51.78], [4.1, 1.47, 50.54], [2.05, 11.35, 49.22], [2.06, 11.35, 46.72], [4.09, 1.47, 46.42], [2.02, 11.36, 43.4], [4.12, 1.47, 43.09], [4.11, 1.47, 40.6], [2.04, 11.35, 39.27], [2.05, 1.47, 38.03], [4.11, 11.35, 38.06], [4.1, 1.47, 36.82], [2.05, 11.43, 35.6], [2.05, 11.22, 33.11], [4.12, 1.42, 32.33], [1.89, 7.41, 57.04], [0.08, 9.38, 56.77], [4.11, 9.38, 54.29], [2.04, 7.4, 52.99], [2.05, 9.38, 51.75], [4.11, 7.4, 51.78], [4.1, 9.38, 50.54], [2.05, 7.4, 49.22], [2.06, 7.4, 46.72], [4.09, 9.38, 46.42], [2.02, 7.4, 43.4], [4.12, 9.37, 43.09], [4.11, 9.38, 40.6], [2.04, 7.4, 39.27], [2.05, 9.38, 38.03], [4.11, 7.4, 38.06], [4.1, 9.38, 36.82], [2.05, 7.31, 35.49], [2.05, 7.46, 33.02], [4.12, 9.43, 33.38]], "largest_force_eV_per_A": 0.043}, "notes_on_the_results": {"warnings": ["The comparison with measurements had no search of the whole zone, and took every spin–orbit shift from r²SCAN, so it doesn't test how the edges of Bi₂OS₂ are found here."], "why_null": "Values of valence_offset_eV, conduction_offset_eV, interface_dipole_eV, alignment and other_endings that aren't known to be sound are left out."}, "run_times": ["structure search with the learned potential PET-MAD and D3 (108 atoms): 258 s on 16 vCPUs (AMD EPYC).", "r²SCAN+rVV10 potentials and edges of a bulk crystal in our DFT code, 2 runs (4 to 10 atoms): 5 to 6 s each on 16 vCPUs (AMD EPYC).", "HSE06 band edges of a bulk crystal in our DFT code, 2 runs (4 to 10 atoms): 7 to 9 s each on 16 vCPUs (AMD EPYC).", "r²SCAN+rVV10 relaxation of a slab in our DFT code, 5 runs (48 to 108 atoms): 27 to 245 s each on 16 vCPUs (AMD EPYC, Intel Xeon).", "r²SCAN+rVV10 single point of a slab in our DFT code, 5 runs (48 to 108 atoms): 28 to 145 s each on 16 vCPUs (AMD EPYC, Intel Xeon).", "HSE06 band edges of InGaAs₂, at listed points and over the zone, in our DFT code (4 atoms): 11 s on 16 vCPUs (Intel Xeon).", "HSE06 band edges of Bi₂OS₂, at listed points and over the zone, in our DFT code (10 atoms): 23 s on 16 vCPUs (Intel Xeon).", "HSE06 band edges of Bi₂OS₂ over the zone, without and with spin–orbit coupling, each started from r²SCAN, in our DFT code (10 atoms): 63 s on 16 vCPUs (Intel Xeon)."]}